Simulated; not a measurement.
{"title": "Ordered monolayers of R–Si(OH)₃ (R = dodecyl) on α-quartz SiO₂(0001) with 9.7 geminal silanols per nm²", "method": "Plane-wave PAW DFT in VASP 6.6.1, at 0 K with no vibrations. rev-vdW-DF2 relaxed the structures, and r²SCAN+rVV10, optB88-vdW and BEEF-vdW are single points on those. The three vdW-DFs use VASP's recommended PAW datasets at 500 eV, and r²SCAN+rVV10 harder ones at 600 eV. The single points have real-space projectors, a dipole correction and on a metal a finer mesh of k-points than the relaxations. Smearing is Gaussian, of 0.15 eV on a metal and otherwise 0.03, and energies are extrapolated to none. At each density, rigid molecules with extended chains were packed from random starts, the learned potential PET-MAD-S with D3 relaxed and varied the best of those, and DFT relaxed the lowest few. The free molecule is the lowest of up to four conformers, with its chain extended.", "known_errors": "This kind of calculation missed our marks against measured monolayers, each of which was compared at its measured density, or else at the one with the lowest energy per molecule. For 33 layers the change of work function was off by 0.5 to 0.6 eV (69 to 87%, by the functional), mostly too negative, which is about as poor as guessing one value. Only 8 of those were measured from a clean face, and there rev-vdW-DF2 was off by 0.4 eV (56%). The tilts of 22 were off by 23° (109%), mostly too large. The thicknesses of 13 were off by 18%, and the densities of 18 by 19%, both mostly too small. The energies are unchecked. A second, harder search of 55 random layers found a packing over 0.1 eV lower for 3 of them, by up to 0.3 eV (16%). It moved their changes of work function, which depend strongly on the packing, by about 0.14 eV (12%) on average, and by up to 1.6 eV. Finer k-points moved 16 layers' energies by at most 0.02 eV (0.3% on average). The layer is a perfect crystal with at most three molecules in its cell, on a flat face. So small a cell can space the heads unevenly, which overstates a layer's crowding. A real layer has disordered chains, domains and pinholes, and may rebuild the face, as thiolates do on Cu, Ag and Au by binding adatoms. The search started from the stated form of the head, with acidic protons free to move, so another form may be lower. No barrier to forming the layer, or to its falling apart, was calculated. The energies leave out the entropy that a gas loses on binding, and any solvent, so they don't by themselves say which density forms. Its silanols aren't condensed with each other, as a real silane layer's partly are.", "face": {"name": "α-quartz SiO₂(0001) with 9.7 geminal silanols per nm²", "made": "The slab was cut from the bulk crystal, with five planes of Si. Its lowest layers are held at the bulk's places, and their cut bonds are capped with OH. Its top was annealed with the learned potential PET-MAD-S 1.6, and r²SCAN+rVV10 then chose among several forms. It keeps the lattice constants of r²SCAN+rVV10, and was relaxed again in each layer's own cell."}, "molecule": {"formula": "C₁₂H₂₈O₃Si", "smiles": "O[Si](O)(O)CCCCCCCCCCCC", "R": "dodecyl"}, "equation": "O–H* + R–Si(OH)₃ → O–Si(OH)₂R* + H₂O", "notation": "* marks what is on the face, and a negative energy is downhill from the clean face and the gas. A tilt is from the face's normal, and the thickness runs from the clean face's highest atom to each molecule's highest, both other than H, and is averaged over the cell's molecules. The change of work function is that of the vacuum level over the face, against that under the slab. It leaves out band bending.", "layers": [{"molecules_per_nm²": 4.87, "area_per_molecule_Å²": 20.5, "molecules_in_the_cell": 1, "k_points": "4×4", "energy_of_the_equation_per_molecule_eV": {"rev-vdW-DF2": -1.39, "r²SCAN+rVV10": -1.55, "optB88-vdW": -1.94, "BEEF-vdW": -0.71}, "energy_per_area_in_rev-vdW-DF2_eV_per_nm²": -6.8, "tilt_of_each_tail_degrees": [36], "thickness_Å": 14.5, "gauche_bonds_within_the_cell's_tails": 0, "each_molecule's_bonds_to_the_face_Å": ["Si–O 1.63"], "packings_relaxed_with_the_potential": 80, "DFT's_other_packings_above_it_eV_per_molecule": [0.04, 0.09], "notes_on_the_results": {"doubts": ["One of the face's O has moved by 1.0 Å under the layer, and the values include that change of the face."]}}, {"molecules_per_nm²": 3.25, "area_per_molecule_Å²": 30.8, "molecules_in_the_cell": 2, "k_points": "2×2", "energy_of_the_equation_per_molecule_eV": {"rev-vdW-DF2": -1.2, "r²SCAN+rVV10": -1.27, "optB88-vdW": -1.72, "BEEF-vdW": -0.82}, "energy_per_area_in_rev-vdW-DF2_eV_per_nm²": -3.9, "tilt_of_each_tail_degrees": [53, 55], "thickness_Å": 11.1, "gauche_bonds_within_the_cell's_tails": 1, "each_molecule's_bonds_to_the_face_Å": ["Si–O 1.68", "Si–O 1.70"], "packings_relaxed_with_the_potential": 80, "DFT's_other_packings_above_it_eV_per_molecule": [0.02, 0.05]}], "between_the_densities": {"molecules_per_nm²_with_the_lowest_energy_per_molecule": {"rev-vdW-DF2": 4.87, "r²SCAN+rVV10": 4.87, "optB88-vdW": 4.87, "BEEF-vdW": 3.25}, "one_density_is_within_0.05_eV_of_the_lowest_in_every_method": false, "energy_of_each_added_molecule_eV": {"from 3.25 to 4.87 per nm²": {"rev-vdW-DF2": -1.8, "r²SCAN+rVV10": -2.1, "optB88-vdW": -2.4, "BEEF-vdW": -0.5}}, "note": "An added molecule's energy is a small difference between two layers, which magnifies their errors several times."}, "structure_of_one_layer": {"molecules_per_nm²": 4.87, "cell_Å": [[-0.92, 4.78, 0.0], [-4.599, 1.593, 0.0], [0.0, 0.0, 48.0]], "atoms_Å": ["Si -0.49 2.56 2.10 held", "O -4.12 5.29 2.70 held", "O -0.87 1.54 3.29 held", "Si -2.13 0.74 3.89 held", "O -2.54 4.10 4.49", "O -2.84 1.56 5.11", "Si -2.87 3.07 5.72", "O -4.33 3.36 6.35", "O -1.78 3.27 6.90", "Si -5.09 4.14 7.57", "O -4.17 5.30 8.26", "O -0.85 1.47 8.74", "Si -2.04 0.57 9.35", "O -4.30 3.22 1.00 held", "H -4.60 2.30 1.01 held", "O -1.66 3.46 1.44 held", "H -2.56 3.19 1.19 held", "O -2.48 1.17 10.80", "O -2.52 3.80 9.65", "H -1.91 3.67 10.45", "Si -3.57 1.45 11.98", "O -4.77 0.30 11.87", "O -4.27 2.89 11.56", "C -2.89 1.52 13.70", "C -2.38 0.22 14.33", "C -1.80 0.45 15.72", "C -1.24 -0.79 16.40", "C -0.66 -0.50 17.79", "C -0.08 -1.73 18.49", "C 0.50 -1.42 19.87", "C 1.07 -2.64 20.58", "C 1.64 -2.32 21.96", "C 2.19 -3.54 22.70", "C 2.75 -3.20 24.09", "C 3.27 -4.42 24.84", "H -4.39 -0.64 11.85", "H -3.82 3.23 10.74", "H -3.71 1.93 14.33", "H -2.10 2.28 13.72", "H -1.61 -0.24 13.68", "H -3.20 -0.53 14.39", "H -1.00 1.22 15.65", "H -2.58 0.90 16.37", "H -2.03 -1.56 16.49", "H -0.46 -1.24 15.76", "H 0.14 0.27 17.70", "H -1.44 -0.05 18.43", "H 0.70 -2.19 17.85", "H -0.88 -2.50 18.59", "H 1.29 -0.66 19.77", "H -0.29 -0.96 20.50", "H 1.86 -3.10 19.96", "H 0.28 -3.41 20.68", "H 2.44 -1.56 21.86", "H 0.85 -1.85 22.58", "H 1.39 -4.30 22.80", "H 2.98 -4.01 22.09", "H 1.96 -2.70 24.68", "H 3.56 -2.46 23.98", "H 3.67 -4.15 25.83", "H 4.07 -4.92 24.27", "H 2.46 -5.16 25.00"]}, "run_times": ["rev-vdW-DF2 relaxation of a molecule in VASP, with the learned potential PET-MAD-S choosing the steps (44 atoms): 542 s on 32 vCPUs (AMD EPYC).", "single points of a molecule in VASP, in rev-vdW-DF2, optB88-vdW, BEEF-vdW (44 atoms): 470 s on 32 vCPUs (AMD EPYC).", "single points of a molecule in VASP, in r²SCAN+rVV10 (44 atoms): 530 s on 32 vCPUs (AMD EPYC).", "rev-vdW-DF2 relaxation of a molecule in VASP, with the learned potential PET-MAD-S choosing the steps (3 atoms): 206 s on 8 vCPUs (AMD EPYC).", "single points of a molecule in VASP, in rev-vdW-DF2, optB88-vdW, BEEF-vdW (3 atoms): 410 s on 8 vCPUs (AMD EPYC).", "single points of a molecule in VASP, in r²SCAN+rVV10 (3 atoms): 295 s on 8 vCPUs (AMD EPYC).", "search over packings with the learned potential PET-MAD-S and D3 (62 atoms): 722 s on 16 vCPUs (AMD EPYC).", "rev-vdW-DF2 relaxation in VASP, with the learned potential PET-MAD-S choosing the steps, 9 runs (62 to 145 atoms): 674 to 9,232 s each on 32 vCPUs (AMD EPYC, Intel Xeon).", "rev-vdW-DF2 relaxation in VASP, with the learned potential PET-MAD-S choosing the steps, 2 runs (21 atoms): 463 to 843 s each on 16 vCPUs (AMD EPYC).", "single points in VASP, in rev-vdW-DF2, optB88-vdW, BEEF-vdW, 3 runs (62 to 145 atoms): 439 to 1,245 s each on 32 vCPUs (AMD EPYC).", "single points in VASP, in r²SCAN+rVV10, 4 runs (21 to 145 atoms): 374 to 1,017 s each on 32 vCPUs (AMD EPYC).", "single points in VASP, in rev-vdW-DF2, with spin, 2 runs (62 to 145 atoms): 323 to 532 s each on 32 vCPUs (AMD EPYC).", "single points in VASP, in rev-vdW-DF2, optB88-vdW, BEEF-vdW (21 atoms): 429 s on 16 vCPUs (AMD EPYC).", "search over packings with the learned potential PET-MAD-S and D3 (145 atoms): 1,009 s on 32 vCPUs (AMD EPYC)."]}